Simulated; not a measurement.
{"material": "F-43m SiGe(110) on Ia-3 Gd₂O₃(110)", "family": "junctions of semiconductors and insulators", "design": {"substrate": "Gd2O3", "film": "SiGe", "fit": 1}, "method": "One abrupt interface between two stoichiometric slabs in vacuum, at 0 K, with the film strained to the substrate. Indices are on the axes of each space group's standard setting. Each crystal was relaxed beforehand in r²SCAN+rVV10 in VASP. The learned potential PET-MAD ranked its faces and endings, and with D3 chose the arrangement, and but for magnetic metals and some other magnets set the film's thinning and inner displacements and each slab's far face, which DFT holds as they are. r²SCAN+rVV10 in our DFT code (PAW, 480 eV, dipole correction) relaxed up to 6 Å on each side of the interface, and the same atoms of each slab alone, for up to three pairs of endings. The values are those of the pair with the highest work of separation less the cost of its two cuts, which is the potential's less what the bare slabs gain in DFT. Band edges are those of the unstrained bulk crystals in HSE06, plus any spin–orbit shift from r²SCAN in VASP, lined up by the atoms' potentials in each slab's middle, and followed to the interface along any field there.", "check_against_measurements": {"summary": "The valence offsets were compared with published measurements on 103 pairs, whatever face was measured, and the conduction offsets on 40, many of them derived from measured gaps. They were 0.91 and 0.93 eV off (root mean square). Half of the valence offsets were within 0.38 eV, but 19 missed by over 1 eV, and the worst by 3.9 eV. Sorted afterwards, those with a face that is said to be made neutral by a partly filled plane, or with a warning of a field, did no better than predicting no change, and those with a gap of over 6 eV were about 1.2 eV off. The work and the dipole are unchecked. About a fifth of the library was added after this comparison: most of its magnets, ordered alloys and semimetals, every crystal of over 24 atoms, and those with Pr, Nd or a noble gas.", "properties": {"valence offset": {"bar": "missed, with a mean error in a change of 0.92 eV, against a bar of 0.35 and 1.76 for predicting no change", "least_change_taken_as_resolved": "0.95 eV"}, "conduction offset": {"bar": "missed, with a mean error in a change of 0.70 eV, against a bar of 0.35 and 1.42 for predicting no change", "least_change_taken_as_resolved": "0.95 eV"}}}, "known_limit": "Where our DFT code holds a lanthanide's 4f shell in the core, it uses pslibrary's PAW files with an added f projector. That projector was set by agreement with VASP, so a repeat in VASP isn't wholly independent. Our DFT code often warns that a k-mesh, which is shifted off Γ, lacks the crystal's symmetry. For 107 bulk crystals with that warning, the HSE06 gaps were within 0.1 eV of VASP's. Its effect on the slabs is untested.", "warnings": ["The 4f electrons of Gd are held in the core, as for a trivalent atom, by pslibrary's PAW files with an added f projector that was set by agreement with VASP.", "Only those faces of Gd₂O₃ that have small cells were tried, so it may have one of lower energy.", "Nothing tests how far the two crystals would react in time, or whether this interface could be grown. Other faces, endings or oxygen contents can give very different values."], "caution": "Some of these results are doubtful; see the notes after them.", "substrate": {"formula": "Gd2O3", "space_group": "Ia-3", "lattice_lengths_A": [10.717, 10.717, 10.717], "face": "(110)", "cells_in_the_ending": 1, "outer_planes_before_relaxing": "GdO₃, Gd₃O₂ at 0.4 Å, O at 0.6 Å, Gd₃O₃ at 2.1 Å", "on_the_relaxed_bare_face": "each element's outermost atom lies at a depth of 0.0 Å for O and 0.2 Å for Gd", "hse06_gap_eV": 5.39, "r2scan_rvv10_gap_without_spin_orbit_coupling_eV": 4.34, "spin_orbit_coupling_included": true, "bare_ionisation_energy_eV": 5.9, "bare_electron_affinity_eV": 0.5}, "film": {"formula": "SiGe", "space_group": "F-43m", "lattice_lengths_A": [5.53, 5.53, 5.53], "face": "(110)", "cells_in_the_ending": 1, "outer_planes_before_relaxing": "SiGe, SiGe at 2.0 Å", "on_the_relaxed_bare_face": "each element's outermost atom lies at a depth of 0.0 Å for Ge and 0.8 Å for Si", "note": "The lattice lengths are the unstrained crystal's, and the bare levels the strained film's.", "hse06_gap_eV": 1.01, "r2scan_rvv10_gap_without_spin_orbit_coupling_eV": 0.72, "spin_orbit_coupling_included": true, "bare_ionisation_energy_eV": 5.1, "bare_electron_affinity_eV": 4.09}, "fit": "4 cells of SiGe(110) on 1 of Gd₂O₃(110), with [1-11] along [1-1-1], in 81.2 Å² and 204 atoms; the film is strained by −3.1% and −3.1% in the plane and +2.2% along its normal", "values": {"valence_offset_eV": 3.45, "conduction_offset_eV": -0.93, "work_of_separation_J_per_m2": 1.9, "shortest_distance_across_A": 1.68, "interface_dipole_eV": 2.65, "alignment": "straddling (type I), with the lower conduction edge in SiGe and the higher valence edge in SiGe"}, "standard_errors": {"valence_offset_eV": 0.34, "conduction_offset_eV": 0.34, "interface_dipole_eV": 0.44, "shortest_distance_across_A": 0.02}, "definitions": {"valence_offset_eV": "The film's valence edge less the substrate's.", "conduction_offset_eV": "The film's conduction edge less the substrate's.", "work_of_separation_J_per_m2": "The energy to part the interface into two relaxed slabs, with the film still strained.", "shortest_distance_across_A": "The shortest distance between an atom of the substrate and one of the film.", "interface_dipole_eV": "How far joining raises the film's levels against the substrate's, from where a common vacuum level puts them.", "standard_errors": "Rough allowances for tied endings, a field in a slab, charge in r²SCAN's bands or a semimetal's gap on the k-mesh. They aren't statistical, and leave out the method's own error."}, "search": ["the learned potential PET-MAD, with D3's dispersion, relaxed 32 placings of 2 pairs of endings, and has a work of separation of 2.01 J/m² for this one", "Gd₂O₃ ends, before relaxing and in one cell of its face, in GdO₃, Gd₃O₂ at 0.4 Å, O at 0.6 Å, Gd₃O₃ at 2.1 Å", "SiGe ends, before relaxing and in one cell of its face, in SiGe, SiGe at 2.0 Å", "the far face of SiGe, away from the interface, is capped with hydrogen, which the count of atoms includes", "the potential has no spin, and was given Y in place of Gd"], "other_endings": ["in the same DFT with Gd₂O₃ ending in Gd₃O₃, GdO₃ at 0.4 Å, GdO₃ at 1.9 Å, Gd₃O₂ at 2.2 Å, which ranks 0.01 J/m² behind: valence offset +4.13 eV, conduction offset −0.26 eV, dipole +3.54 eV and work of separation 1.89 J/m², with a bare ionisation energy of 5.69 eV for Gd₂O₃ and Si–O nearest across (its joined cell's furthest atom, of O, moved 1.22 Å; less sure, for states deep in a bare slab's gap and a rearranged joined cell)", "another pair of endings ties with the first, in this ranking or in the potential's alone, so its values could have come first"], "bonding": "shortest distance across 1.68 Å (Si–O, the film's atom first); contacts within 1.17 times their covalent radii and 0.7 Å of both atoms' shortest: Si–O 3.7 per nm² at 1.68–1.70 Å, Ge–Gd 4.9 per nm² at 2.94–3.08 Å, Si–Gd 2.5 per nm² at 3.14–3.16 Å", "structure": {"cell_A": [[9.281, 0.0, 0.0], [-3.094, 8.75, 0.0], [0.0, 0.0, 56.0]], "symbols": "Gd O O O Gd Gd O O O Gd O Gd O O Gd Gd O O Gd O Gd O O O Gd Gd O O O Gd O Gd O O Gd Gd O O Gd O Gd O O O Gd Gd O O O Gd O Gd O O Gd Gd O O Gd O Gd O O O Gd Gd O O O Gd O Gd O O Gd Gd O O Gd O Gd O O O Gd Gd O O O Gd O Gd O O Gd Gd O O Gd O Ge Si Ge Si Ge Si Ge Si Ge Si Ge Si Ge Si Ge Si Ge Si Ge Si Ge Si Ge Si H H Ge Si Ge Si Ge Si Ge Si Ge Si Ge Si Ge Si Ge Si Ge Si Ge Si Ge Si Ge Si H H Ge Si Ge Si Ge Si Ge Si Ge Si Ge Si Ge Si Ge Si Ge Si Ge Si Ge Si Ge Si H H Ge Si Ge Si Ge Si Ge Si Ge Si Ge Si Ge Si Ge Si Ge Si Ge Si Ge Si Ge Si H H", "substrate_atoms": 100, "positions_from_the_learned_potential_A": [[1.77, 5.19, 6.98], [5.5, 8.12, 6.95], [5.23, 0.87, 6.91], [3.97, 5.2, 7.03], [4.45, 2.97, 7.18], [-1.78, 7.34, 7.18], [6.57, 3.3, 7.32], [2.1, 3.13, 7.25], [-0.42, 5.6, 7.14], [7.39, 1.2, 7.33], [-0.76, 8.65, 8.51], [4.45, 6.7, 8.53], [2.08, 6.52, 8.65], [-0.49, 2.3, 8.8], [-1.51, 4.33, 8.77], [1.52, 8.74, 8.83], [6.69, 6.4, 8.94], [4.06, 2.18, 9.18], [1.71, 2.02, 9.11], [6.86, 0.11, 9.17], [-1.33, 7.49, 10.53], [6.68, 3.29, 10.57], [4.11, 5.67, 10.55], [-0.48, 5.33, 10.66], [1.74, 5.74, 10.75], [7.92, 1.39, 10.74], [2.07, 3.52, 10.81], [0.83, 7.92, 10.89], [0.86, 0.79, 10.91], [4.46, 3.44, 10.97], [3.95, 8.74, 12.26], [7.54, 4.51, 12.34], [-2.35, 6.8, 12.35], [3.83, 1.87, 12.48], [4.64, 6.56, 12.58], [1.55, 2.19, 12.58], [-0.74, 2.5, 12.67], [2.35, 6.32, 12.8], [1.74, 8.61, 12.82], [5.33, 4.38, 12.9], [7.93, 0.96, 14.23], [2.24, 3.55, 14.31], [-0.86, 5.19, 14.32], [1.01, 0.88, 14.4], [-1.74, 7.38, 14.47], [4.45, 3.01, 14.47], [0.49, 7.81, 14.54], [5.18, 7.49, 14.63], [5.7, 1.11, 14.64], [1.35, 5.61, 14.71], [5.45, 4.3, 16.05], [1.35, 2.32, 16.13], [8.27, 2.14, 16.14], [2.6, 6.7, 16.27], [4.64, 0.0, 16.37], [-1.55, 4.38, 16.37], [3.58, 2.05, 16.46], [-2.08, 6.61, 16.59], [4.83, 6.43, 16.6], [0.74, 4.45, 16.69], [4.83, 3.14, 18.02], [0.49, 7.64, 18.1], [1.01, 1.26, 18.11], [5.7, 0.94, 18.19], [7.93, 1.37, 18.26], [1.74, 5.74, 18.26], [5.18, 7.87, 18.33], [7.04, 3.56, 18.41], [3.95, 5.2, 18.43], [-1.74, 7.79, 18.5], [0.85, 4.35, 19.81], [4.44, 0.13, 19.88], [3.84, 2.41, 19.91], [6.92, 6.25, 20.06], [1.55, 2.17, 20.12], [4.65, 6.56, 20.1], [2.39, 6.89, 20.15], [8.52, 1.93, 20.34], [-1.35, 4.25, 20.33], [-0.89, 8.73, 20.39], [1.77, 5.33, 21.7], [5.33, 7.89, 21.95], [5.31, 0.89, 21.89], [4.16, 5.22, 21.87], [4.46, 3.02, 22.0], [-1.72, 7.43, 22.01], [6.68, 3.47, 22.08], [2.21, 3.14, 22.12], [-0.48, 5.54, 22.14], [7.54, 1.23, 22.2], [2.39, 0.16, 23.2], [4.36, 6.65, 23.58], [2.25, 6.8, 23.17], [-0.36, 2.4, 23.3], [-1.32, 4.29, 23.75], [1.41, 8.66, 23.76], [6.69, 6.3, 24.3], [3.98, 2.14, 24.33], [1.65, 2.06, 23.94], [6.82, 0.01, 24.37], [3.38, 1.47, 47.88], [1.04, 1.45, 47.89], [0.3, 6.95, 45.9], [4.13, 2.53, 45.9], [3.39, 1.48, 43.9], [1.04, 8.01, 43.9], [0.29, 6.95, 41.91], [4.13, 2.54, 41.91], [3.38, 1.48, 39.91], [1.04, 8.01, 39.91], [6.48, 2.57, 37.91], [4.13, 2.54, 37.91], [3.38, 1.48, 35.91], [1.04, 8.01, 35.91], [0.29, 6.95, 33.91], [4.13, 2.54, 33.91], [3.38, 1.48, 31.91], [1.04, 8.01, 31.91], [0.29, 6.96, 29.92], [4.12, 2.52, 29.87], [3.42, 1.48, 27.81], [0.98, 7.96, 27.87], [0.3, 6.87, 25.88], [4.32, 2.76, 25.87], [3.92, 2.25, 49.09], [0.5, 0.68, 49.05], [3.38, 8.04, 47.88], [1.04, 8.01, 47.89], [3.39, 4.76, 45.9], [7.23, 0.35, 45.9], [3.39, 8.04, 43.9], [4.13, 5.82, 43.9], [3.38, 4.76, 41.91], [7.23, 0.35, 41.91], [3.38, 8.04, 39.91], [4.13, 5.82, 39.91], [0.29, 0.39, 37.91], [7.23, 0.35, 37.91], [3.38, 8.04, 35.91], [4.13, 5.82, 35.91], [3.38, 4.76, 33.91], [7.23, 0.35, 33.91], [3.38, 8.04, 31.91], [4.13, 5.82, 31.91], [3.4, 4.77, 29.91], [7.21, 0.33, 29.87], [3.35, 8.06, 27.83], [4.09, 5.82, 27.88], [3.39, 4.91, 25.83], [7.3, 0.56, 25.89], [7.02, 0.06, 49.09], [0.5, 7.25, 49.05], [0.29, 3.66, 47.88], [7.23, 3.63, 47.89], [0.3, 0.39, 45.9], [1.04, 4.72, 45.9], [0.29, 3.67, 43.9], [1.04, 1.44, 43.9], [0.29, 0.39, 41.91], [1.04, 4.73, 41.91], [0.29, 3.67, 39.91], [1.04, 1.44, 39.91], [3.38, 4.76, 37.91], [1.04, 4.73, 37.91], [0.29, 3.67, 35.91], [1.04, 1.44, 35.91], [0.29, 0.39, 33.91], [1.04, 4.73, 33.91], [0.29, 3.67, 31.91], [1.04, 1.44, 31.91], [0.29, 0.37, 29.94], [1.05, 4.73, 29.93], [0.33, 3.66, 27.95], [1.05, 1.41, 27.96], [0.33, 0.4, 25.99], [1.02, 4.61, 25.87], [0.83, 4.43, 49.09], [6.69, 2.87, 49.05], [6.47, 5.85, 47.88], [4.13, 5.82, 47.89], [6.48, 2.58, 45.9], [-2.05, 6.91, 45.9], [6.48, 5.85, 43.9], [7.23, 3.63, 43.9], [6.48, 2.57, 41.91], [-2.05, 6.91, 41.91], [6.48, 5.86, 39.91], [7.23, 3.63, 39.91], [0.29, 6.95, 37.91], [-2.05, 6.91, 37.91], [6.48, 5.86, 35.91], [7.23, 3.63, 35.91], [6.48, 2.57, 33.91], [-2.05, 6.91, 33.91], [6.48, 5.86, 31.91], [7.23, 3.63, 31.91], [6.47, 2.56, 29.94], [-2.07, 6.9, 29.88], [6.45, 5.86, 27.86], [7.26, 3.65, 28.0], [6.64, 2.81, 25.94], [-2.06, 6.93, 25.78], [-2.26, 6.62, 49.09], [3.59, 5.06, 49.05]], "relaxed_positions_A": [[1.77, 5.19, 6.98], [5.5, 8.12, 6.95], [5.23, 0.87, 6.91], [3.97, 5.2, 7.03], [4.45, 2.97, 7.18], [-1.78, 7.34, 7.18], [6.57, 3.3, 7.32], [2.1, 3.13, 7.25], [-0.42, 5.6, 7.14], [7.39, 1.2, 7.33], [-0.76, 8.65, 8.51], [4.45, 6.7, 8.53], [2.08, 6.52, 8.65], [-0.49, 2.3, 8.8], [-1.51, 4.33, 8.77], [1.52, 8.74, 8.83], [6.69, 6.4, 8.94], [4.06, 2.18, 9.18], [1.71, 2.02, 9.11], [6.86, 0.11, 9.17], [-1.33, 7.49, 10.53], [6.68, 3.29, 10.57], [4.11, 5.67, 10.55], [-0.48, 5.33, 10.66], [1.74, 5.74, 10.75], [7.92, 1.39, 10.74], [2.07, 3.52, 10.81], [0.83, 7.92, 10.89], [0.86, 0.79, 10.91], [4.46, 3.44, 10.97], [3.95, 8.74, 12.26], [7.54, 4.51, 12.34], [-2.35, 6.8, 12.35], [3.83, 1.87, 12.48], [4.64, 6.56, 12.58], [1.55, 2.19, 12.58], [-0.74, 2.5, 12.67], [2.35, 6.32, 12.8], [1.74, 8.61, 12.82], [5.33, 4.38, 12.9], [7.93, 0.96, 14.23], [2.24, 3.55, 14.31], [-0.86, 5.19, 14.32], [1.01, 0.88, 14.4], [-1.74, 7.38, 14.47], [4.45, 3.01, 14.47], [0.49, 7.81, 14.54], [5.18, 7.49, 14.63], [5.7, 1.11, 14.64], [1.35, 5.61, 14.71], [5.45, 4.3, 16.05], [1.35, 2.32, 16.13], [8.27, 2.14, 16.14], [2.6, 6.7, 16.27], [4.64, 0.0, 16.37], [-1.55, 4.38, 16.37], [3.58, 2.05, 16.46], [-2.08, 6.61, 16.59], [4.83, 6.43, 16.6], [0.74, 4.45, 16.69], [4.83, 3.14, 18.02], [0.49, 7.64, 18.1], [1.01, 1.26, 18.11], [5.7, 0.94, 18.19], [7.93, 1.37, 18.26], [1.74, 5.74, 18.26], [5.18, 7.87, 18.33], [7.04, 3.56, 18.41], [3.95, 5.2, 18.43], [-1.74, 7.79, 18.5], [0.85, 4.33, 19.83], [4.44, 0.13, 19.93], [3.85, 2.43, 19.98], [6.93, 6.25, 20.07], [1.54, 2.16, 20.19], [4.65, 6.56, 20.15], [2.38, 6.88, 20.2], [8.51, 1.91, 20.38], [-1.36, 4.24, 20.39], [-0.87, 8.73, 20.45], [1.78, 5.33, 21.77], [5.33, 7.88, 21.99], [5.27, 0.85, 21.98], [4.16, 5.23, 21.94], [4.45, 3.01, 22.12], [-1.73, 7.42, 22.07], [6.7, 3.47, 22.16], [2.17, 3.11, 22.22], [-0.47, 5.53, 22.18], [7.52, 1.21, 22.28], [2.36, 0.14, 23.35], [4.37, 6.65, 23.69], [2.24, 6.79, 23.28], [-0.37, 2.36, 23.44], [-1.29, 4.29, 23.85], [1.4, 8.65, 23.91], [6.73, 6.35, 24.33], [4.01, 2.17, 24.42], [1.65, 2.06, 24.12], [6.82, 0.03, 24.46], [3.44, 1.55, 47.96], [1.1, 1.53, 47.97], [0.36, 7.03, 45.98], [4.2, 2.62, 45.98], [3.45, 1.56, 43.98], [1.1, 8.09, 43.98], [0.35, 7.03, 41.99], [4.2, 2.62, 41.99], [3.45, 1.56, 39.99], [1.1, 8.09, 39.99], [6.54, 2.66, 37.99], [4.2, 2.62, 37.99], [3.45, 1.56, 35.99], [1.1, 8.09, 35.99], [0.35, 7.03, 33.99], [4.2, 2.62, 33.99], [3.45, 1.56, 31.99], [1.1, 8.09, 31.99], [0.35, 7.01, 30.02], [4.18, 2.59, 29.93], [3.45, 1.52, 27.86], [1.02, 8.01, 27.97], [0.31, 6.79, 26.06], [4.34, 2.79, 25.97], [3.99, 2.33, 49.17], [0.56, 0.76, 49.13], [3.44, 8.12, 47.96], [1.1, 8.09, 47.97], [3.45, 4.85, 45.98], [7.29, 0.43, 45.98], [3.45, 8.12, 43.98], [4.2, 5.9, 43.98], [3.45, 4.84, 41.99], [7.29, 0.43, 41.99], [3.45, 8.12, 39.99], [4.2, 5.9, 39.99], [0.35, 0.47, 37.99], [7.29, 0.43, 37.99], [3.45, 8.12, 35.99], [4.2, 5.9, 35.99], [3.45, 4.84, 33.99], [7.29, 0.43, 33.99], [3.45, 8.12, 31.99], [4.2, 5.9, 31.99], [3.47, 4.83, 30.0], [7.25, 0.43, 29.95], [3.39, 8.11, 27.94], [4.15, 5.89, 27.97], [3.45, 4.94, 25.93], [7.26, 0.62, 25.97], [7.08, 0.14, 49.17], [0.56, 7.33, 49.13], [0.35, 3.74, 47.96], [7.29, 3.71, 47.97], [0.36, 0.47, 45.98], [1.1, 4.8, 45.98], [0.36, 3.75, 43.98], [1.1, 1.53, 43.98], [0.35, 0.47, 41.99], [1.1, 4.81, 41.99], [0.35, 3.75, 39.99], [1.1, 1.52, 39.99], [3.45, 4.84, 37.99], [1.1, 4.81, 37.99], [0.35, 3.75, 35.99], [1.1, 1.52, 35.99], [0.35, 0.47, 33.99], [1.1, 4.81, 33.99], [0.35, 3.75, 31.99], [1.1, 1.52, 31.99], [0.32, 0.44, 30.06], [1.13, 4.8, 30.0], [0.38, 3.73, 28.03], [1.1, 1.48, 28.09], [0.25, 0.33, 26.24], [1.09, 4.58, 25.91], [0.89, 4.52, 49.17], [6.75, 2.95, 49.13], [6.54, 5.93, 47.96], [4.2, 5.9, 47.97], [6.55, 2.66, 45.98], [-1.99, 6.99, 45.98], [6.54, 5.94, 43.98], [7.29, 3.71, 43.98], [6.54, 2.66, 41.99], [-1.99, 6.99, 41.99], [6.54, 5.94, 39.99], [7.29, 3.71, 39.99], [0.35, 7.03, 37.99], [-1.99, 6.99, 37.99], [6.54, 5.94, 35.99], [7.29, 3.71, 35.99], [6.54, 2.66, 33.99], [-1.99, 6.99, 33.99], [6.54, 5.94, 31.99], [7.29, 3.71, 31.99], [6.52, 2.66, 30.03], [-1.99, 6.99, 29.97], [6.51, 5.95, 27.97], [7.32, 3.73, 28.08], [6.64, 2.86, 26.03], [-2.0, 6.98, 25.79], [-2.2, 6.7, 49.17], [3.66, 5.14, 49.13]], "largest_force_eV_per_A": 0.019}, "notes_on_the_results": {"warnings": ["Alone, the slab of SiGe has states deep in its gap, as a face that isn't fully reconstructed does. Its bare levels, the dipole and the work may therefore be far from a real surface's, and so may the line-up where the crystals hardly bond.", "The joined cell has next to no gap in r²SCAN, so the offsets depend on how the states there are filled."]}, "run_times": ["structure search with the learned potential PET-MAD and D3 (204 atoms): 570 s on 16 vCPUs (AMD EPYC).", "r²SCAN+rVV10 potentials and edges of a bulk crystal in our DFT code (40 atoms): 15 s on 16 vCPUs (AMD EPYC).", "HSE06 band edges of a bulk crystal in our DFT code (40 atoms): 206 s on 60 vCPUs (AMD EPYC).", "r²SCAN+rVV10 potentials and edges of a bulk crystal in our DFT code (2 atoms): 3 s on 16 vCPUs (AMD EPYC).", "HSE06 band edges of a bulk crystal in our DFT code (2 atoms): 4 s on 16 vCPUs (AMD EPYC).", "r²SCAN+rVV10 relaxation of a slab in our DFT code, 5 runs (100 to 204 atoms): 230 to 4,056 s each on 16 vCPUs (AMD EPYC, Intel Xeon).", "r²SCAN+rVV10 single point of a slab in our DFT code, 2 runs (204 atoms): 1,353 to 1,692 s each on 60 vCPUs (Intel Xeon).", "r²SCAN+rVV10 single point of a slab in our DFT code, 2 runs (100 atoms): 305 to 333 s each on 16 vCPUs (AMD EPYC).", "r²SCAN+rVV10 relaxation of a slab in our DFT code (104 atoms): 62 s on 16 vCPUs (AMD EPYC).", "r²SCAN+rVV10 single point of a slab in our DFT code (104 atoms): 86 s on 16 vCPUs (AMD EPYC)."]}